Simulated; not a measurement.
{"material": "P-3m1 SrMg₂Bi₂(0001) on P-3m1 GeSb₄Te₇(0001)", "family": "junctions of semiconductors and insulators", "design": {"substrate": "GeSb4Te7", "film": "SrMg2Bi2", "fit": 1}, "method": "Our DFT code. r²SCAN+rVV10 with PAW at 480 eV and a dipole correction, on two stoichiometric slabs that meet at one interface, in vacuum. A metal's slab is about 12 Å thick, and another's about 18 to 22 Å, or less in the densest crystals. The learned potential PET-MAD, with D3, thins the strained film, relaxes each slab's far face, and searches the placings of a few stored endings. It moves a magnetic metal, and some other magnets, only as a whole, and those thin as a usual metal does. For up to three pairs of endings, DFT then relaxes up to 6 Å on each side of the interface, with the rest of the film rigid, and the same atoms of each slab alone. The values are those of the pair with the highest work of separation less the cost of its two cuts, which is the potential's less what the bare slabs gain in DFT. Band edges are the unstrained bulk crystals' in HSE06, plus spin–orbit shifts from r²SCAN in VASP where an element is as heavy as Cu (in a magnet, only with Se, Br, Te or I). They are lined up by the atoms' potentials in each slab's middle, and followed to the interface along any field there. Where a metal's carriers enter r²SCAN's own bands, they are read just behind the relaxed atoms. The crystals were relaxed once beforehand in VASP's r²SCAN+rVV10, and PET-MAD ranked their faces.", "check_against_measurements": {"summary": "The valence offsets were compared with published measurements on 103 pairs, whatever face was measured, and the conduction offsets on 40, many of them derived from measured gaps. They were 0.91 and 0.93 eV off (root mean square). Half of the valence offsets were within 0.38 eV, but 19 missed by over 1 eV, and the worst by 3.9 eV. Sorted afterwards, those with a face that is said to be made neutral by a partly filled plane, or with a warning of a field, did no better than predicting no change, and those with a gap of over 6 eV were about 1.2 eV off. The work and the dipole are unchecked. About a fifth of the library was added after this comparison: most of its magnets, ordered alloys and semimetals, every crystal of over 24 atoms, and those with Pr, Nd or a noble gas.", "properties": {"valence offset": {"bar": "missed, with a mean error in a change of 0.92 eV, against a bar of 0.35 and 1.76 for predicting no change", "least_change_taken_as_resolved": "0.95 eV"}, "conduction offset": {"bar": "missed, with a mean error in a change of 0.70 eV, against a bar of 0.35 and 1.42 for predicting no change", "least_change_taken_as_resolved": "0.95 eV"}}}, "no_result": "The band edges of bulk GeSb₄Te₇ couldn't be calculated, so no DFT was run on the interface. The electrons did not reach self-consistency.", "run_times": ["structure search with the learned potential PET-MAD and D3 (93 atoms): 154 s on 16 vCPUs (AMD EPYC).", "r²SCAN+rVV10 potentials and edges of a bulk crystal in our DFT code, 2 runs (5 to 12 atoms): 5 to 17 s each on 16 vCPUs (AMD EPYC).", "HSE06 band edges of a bulk crystal in our DFT code, 2 runs (5 to 12 atoms): 10 to 36 s each on 16 vCPUs (AMD EPYC)."]}